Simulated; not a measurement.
{"formula": "AgSeO4", "space_group": "Pnma", "property": "a calculation that gave no result", "of": {"calculation": "magnetocrystalline anisotropy", "settings": {"functional": "r2SCAN", "self-consistent": false}}, "method": {"name": "magnetocrystalline anisotropy, for the crystal as relaxed in r²SCAN", "program": "dft"}, "notes": ["The remaining notes are on the crystal's structure and ground state.", "r²SCAN can choose the wrong magnetic order, or give one to a crystal that really has none."], "caution": "The crystal's structure or ground state is in some doubt; see the notes after the results.", "structure": {"cell": {"a": 9.139, "b": 7.383, "c": 5.261}, "sites": [["Ag", "4a", 0, 0, 0], ["Se", "4c", 0.1892, 0.25, 0.4499], ["O", "4c", 0.1296, 0.25, 0.7395], ["O", "4c", 0.3762, 0.25, 0.4394], ["O", "8d", 0.1454, 0.0603, 0.3023]], "relaxed_in": "r²SCAN", "starting_structure": "a guess, made by putting other elements into another crystal's structure, and relaxing or resizing it with learned potentials"}, "ground_state": {"method": "r²SCAN", "program": "dft", "energy_above_hull_meV_per_atom": 20, "magnetic_order": "antiferromagnetic"}, "notes_on_the_results": {"notes": ["The anisotropy is not settled, since the spins' response to spin–orbit coupling could not be solved in second variation. Self-consistent runs, which don't need that response, weren't made.", "The remaining notes are on the crystal's structure and ground state.", "Learned potentials relaxed some other structures of this formula and put them higher, and DFT didn't calculate them, so one may still be lower.", "Without a U, the gap in r²SCAN of a compound with moments on an open d shell can be several times too narrow."]}, "run_times": {"this_calculation": ["r²SCAN single point with force-theorem magnetic anisotropy, stopped by an error (24 atoms, 54 k-points, spin-polarised): 58 s on 16 vCPUs (AMD EPYC).", "r²SCAN single point (24 atoms, 54 k-points, spin-polarised): 29 s on 16 vCPUs (AMD EPYC).", "pymatgen, Ewald sums of magnetic dipoles: 1 s on 4 vCPUs (AMD EPYC).", "Together these used 23 vCPU-minutes."]}}